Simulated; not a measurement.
{"material": "Fm-3m K₂SnCl₆(110) on Fm-3m NaCl(110)", "family": "junctions of semiconductors and insulators", "design": {"substrate": "NaCl", "film": "K2SnCl6", "fit": 1}, "method": "One abrupt interface between two stoichiometric slabs in vacuum, at 0 K, with the film strained to the substrate. Indices are on the axes of each space group's standard setting. Each crystal was relaxed beforehand in r²SCAN+rVV10 in VASP. The learned potential PET-MAD ranked its faces and endings, and with D3 chose the arrangement, and but for magnetic metals and some other magnets set the film's thinning and inner displacements and each slab's far face, which DFT holds as they are. r²SCAN+rVV10 in our DFT code (PAW, 480 eV, dipole correction) relaxed up to 6 Å on each side of the interface, and the same atoms of each slab alone, for up to three pairs of endings. The values are those of the pair with the highest work of separation less the cost of its two cuts, which is the potential's less what the bare slabs gain in DFT. Band edges are those of the unstrained bulk crystals in HSE06, plus any spin–orbit shift from r²SCAN in VASP, lined up by the atoms' potentials in each slab's middle, and followed to the interface along any field there.", "check_against_measurements": {"summary": "The valence offsets were compared with published measurements on 103 pairs, whatever face was measured, and the conduction offsets on 40, many of them derived from measured gaps. They were 0.91 and 0.93 eV off (root mean square). Half of the valence offsets were within 0.38 eV, but 19 missed by over 1 eV, and the worst by 3.9 eV. Sorted afterwards, those with a face that is said to be made neutral by a partly filled plane, or with a warning of a field, did no better than predicting no change, and those with a gap of over 6 eV were about 1.2 eV off. The work and the dipole are unchecked. About a fifth of the library was added after this comparison: most of its magnets, ordered alloys and semimetals, every crystal of over 24 atoms, and those with Pr, Nd or a noble gas.", "properties": {"valence offset": {"bar": "missed, with a mean error in a change of 0.92 eV, against a bar of 0.35 and 1.76 for predicting no change", "least_change_taken_as_resolved": "0.95 eV"}, "conduction offset": {"bar": "missed, with a mean error in a change of 0.70 eV, against a bar of 0.35 and 1.42 for predicting no change", "least_change_taken_as_resolved": "0.95 eV"}}}, "known_limit": "Our DFT code often warns that a k-mesh, which is shifted off Γ, lacks the crystal's symmetry. For 107 bulk crystals with that warning, the HSE06 gaps were within 0.1 eV of VASP's. Its effect on the slabs is untested.", "warnings": ["Nothing tests how far the two crystals would react in time, or whether this interface could be grown. Other faces, endings or oxygen contents can give very different values."], "caution": "Some of these results are doubtful; see the notes after them.", "substrate": {"formula": "NaCl", "space_group": "Fm-3m", "lattice_lengths_A": [5.551, 5.551, 5.551], "face": "(110)", "cells_in_the_ending": 1, "outer_planes_before_relaxing": "NaCl, NaCl at 2.0 Å", "on_the_relaxed_bare_face": "each element's outermost atom lies at a depth of 0.0 Å for Cl and 0.2 Å for Na", "hse06_gap_eV": 6.69, "r2scan_rvv10_gap_without_spin_orbit_coupling_eV": 6.02, "spin_orbit_coupling_included": false, "bare_ionisation_energy_eV": 7.71, "bare_electron_affinity_eV": 1.03}, "film": {"formula": "K2SnCl6", "space_group": "Fm-3m", "lattice_lengths_A": [9.881, 9.881, 9.881], "face": "(110)", "cells_in_the_ending": 1, "outer_planes_before_relaxing": "Cl₂, K₂SnCl₂ at 1.7 Å (the cut goes through a plane of Cl₄, and leaves it partly filled, with Cl₂)", "on_the_relaxed_bare_face": "each element's outermost atom lies at a depth of 0.0 Å for Cl, 1.6 Å for Sn and 1.9 Å for K", "note": "The lattice lengths are the unstrained crystal's, and the bare levels the strained film's.", "hse06_gap_eV": 3.7, "r2scan_rvv10_gap_without_spin_orbit_coupling_eV": 2.86, "spin_orbit_coupling_included": true, "bare_ionisation_energy_eV": 8.3, "bare_electron_affinity_eV": 4.6}, "fit": "1 cell of K₂SnCl₆(110) on 3 of NaCl(110), with [1-10] along [1-1-2], in 65.4 Å² and 114 atoms; the film is strained by −2.7% and −2.7% in the plane and +2.4% along its normal", "values": {"valence_offset_eV": -0.02, "conduction_offset_eV": -3.01, "work_of_separation_J_per_m2": 0.17, "shortest_distance_across_A": 2.7, "interface_dipole_eV": 0.56, "alignment": "between types I and II, as the two valence edges are nearly level"}, "standard_errors": {}, "definitions": {"valence_offset_eV": "The film's valence edge less the substrate's.", "conduction_offset_eV": "The film's conduction edge less the substrate's.", "work_of_separation_J_per_m2": "The energy to part the interface into two relaxed slabs, with the film still strained.", "shortest_distance_across_A": "The shortest distance between an atom of the substrate and one of the film.", "interface_dipole_eV": "How far joining raises the film's levels against the substrate's, from where a common vacuum level puts them."}, "search": ["the learned potential PET-MAD, with D3's dispersion, relaxed 32 placings, and has a work of separation of 0.20 J/m² for this one", "NaCl ends, before relaxing and in one cell of its face, in NaCl, NaCl at 2.0 Å", "K₂SnCl₆ ends, before relaxing and in one cell of its face, in Cl₂, K₂SnCl₂ at 1.7 Å (the cut goes through a plane of Cl₄, and leaves it partly filled, with Cl₂)"], "other_endings": [], "bonding": "shortest distance across 2.70 Å (Cl–Na, the film's atom first); contacts within 1.17 times their covalent radii and 0.7 Å of both atoms' shortest: Cl–Na 3.1 per nm² at 2.70–2.81 Å, K–Cl 3.1 per nm² at 3.18–3.22 Å", "structure": {"cell_A": [[3.925, 5.551, 0.0], [-7.851, 5.551, 0.0], [0.0, 0.0, 56.0]], "symbols": "Na Cl Na Cl Na Cl Na Cl Na Cl Na Cl Na Cl Na Cl Na Cl Na Cl Na Cl Na Cl Na Cl Na Cl Na Cl Na Cl Na Cl Na Cl Na Cl Na Cl Na Cl Na Cl Na Cl Na Cl Na Cl Na Cl Na Cl Na Cl Na Cl Na Cl Cl Cl K K Sn Cl Cl Cl Cl Cl Cl K K Sn Cl Cl Cl Cl Cl Cl K K Sn Cl Cl Cl Cl Cl Cl K K Sn Cl Cl Cl Cl Cl Cl K K Sn Cl Cl Cl Cl Cl Cl K K Sn Cl Cl Cl Cl", "substrate_atoms": 60, "positions_from_the_learned_potential_A": [[-1.97, 8.33, 7.38], [-1.96, 5.55, 7.18], [-3.92, 5.55, 9.1], [-0.0, 8.33, 9.19], [-1.97, 8.33, 11.16], [-1.96, 5.55, 11.12], [-0.0, 5.55, 13.1], [-3.93, 8.33, 13.1], [-1.96, 8.33, 15.06], [-1.96, 5.55, 15.06], [-3.93, 5.55, 17.02], [-0.0, 8.33, 17.02], [-1.96, 8.33, 18.99], [-1.96, 5.55, 18.99], [-3.92, 5.56, 20.94], [-3.92, 8.33, 20.94], [-1.91, 8.32, 22.95], [-2.0, 5.54, 22.94], [-4.03, 5.56, 24.79], [-3.8, 8.32, 24.81], [1.96, 2.78, 7.38], [-5.88, 5.55, 7.18], [-7.84, 5.55, 9.1], [-3.93, 8.33, 9.19], [1.96, 2.78, 11.16], [-5.89, 5.55, 11.12], [-3.93, 5.55, 13.1], [-0.0, 2.78, 13.1], [1.96, 2.78, 15.06], [-5.89, 5.55, 15.06], [0.0, 0.0, 17.02], [-3.93, 8.33, 17.02], [1.96, 2.78, 18.99], [-5.89, 5.55, 18.99], [-0.01, 0.0, 20.93], [-0.0, 2.77, 20.94], [-5.87, 8.32, 22.98], [-5.89, 5.54, 22.86], [-0.01, 0.08, 24.73], [-0.03, 2.82, 24.8], [-1.97, 2.78, 7.38], [1.97, 5.55, 7.18], [0.01, 5.55, 9.1], [-0.0, 2.78, 9.19], [-1.97, 2.78, 11.16], [1.96, 5.55, 11.12], [3.93, 5.55, 13.1], [0.0, 8.33, 13.1], [-1.96, 2.78, 15.06], [1.96, 5.55, 15.06], [-0.0, 5.55, 17.02], [-0.0, 2.78, 17.02], [-1.96, 2.78, 18.99], [1.96, 5.55, 18.99], [-0.01, 5.53, 20.95], [0.01, 8.32, 20.97], [-2.0, 2.78, 23.01], [1.95, 5.56, 22.9], [0.01, 5.48, 24.74], [-0.06, 8.25, 25.08], [-1.3, 5.71, 48.82], [-3.18, 3.04, 48.81], [-0.42, 3.08, 46.88], [-4.07, 5.66, 46.86], [-0.28, 7.14, 47.21], [-2.27, 8.56, 47.12], [1.71, 5.72, 47.13], [-3.24, 2.94, 45.35], [-1.24, 5.79, 45.37], [-7.15, 5.76, 45.26], [-5.19, 8.52, 45.26], [-2.2, 8.5, 43.53], [1.63, 5.79, 43.53], [-6.17, 7.14, 43.51], [-0.3, 3.0, 43.5], [-4.19, 5.74, 43.51], [-5.18, 8.53, 41.77], [-7.15, 5.76, 41.77], [-1.26, 5.75, 41.68], [-3.22, 2.98, 41.68], [-0.26, 2.97, 39.94], [-4.22, 5.77, 39.94], [-0.28, 7.14, 39.94], [-2.25, 8.55, 39.93], [1.69, 5.74, 39.94], [-3.22, 2.97, 38.2], [-1.26, 5.76, 38.2], [-7.15, 5.75, 38.1], [-5.19, 8.53, 38.1], [-2.23, 8.52, 36.36], [1.67, 5.77, 36.36], [-6.17, 7.14, 36.36], [-0.29, 3.0, 36.36], [-4.19, 5.74, 36.36], [-5.18, 8.53, 34.62], [-7.15, 5.76, 34.62], [-1.26, 5.75, 34.52], [-3.22, 2.98, 34.52], [-0.35, 3.01, 33.07], [-4.27, 5.75, 32.64], [-0.27, 7.13, 32.77], [-2.29, 8.45, 32.7], [1.79, 5.79, 32.91], [-3.18, 2.93, 31.01], [-1.06, 5.54, 31.07], [-6.74, 5.09, 30.04], [-5.8, 8.21, 31.06], [-2.11, 8.49, 27.58], [1.86, 5.59, 29.86], [-6.01, 7.1, 28.87], [-0.44, 2.31, 28.59], [-3.71, 6.32, 29.09], [-5.28, 9.12, 27.72], [-6.05, 5.84, 26.71]], "relaxed_positions_A": [[-1.97, 8.33, 7.38], [-1.96, 5.55, 7.18], [-3.92, 5.55, 9.1], [-0.0, 8.33, 9.19], [-1.97, 8.33, 11.16], [-1.96, 5.55, 11.12], [0.0, 5.55, 13.1], [-3.93, 8.33, 13.1], [-1.96, 8.33, 15.06], [-1.96, 5.55, 15.06], [-3.93, 5.55, 17.02], [0.0, 8.33, 17.02], [-1.96, 8.33, 18.99], [-1.96, 5.55, 18.99], [-3.93, 5.56, 20.92], [-3.92, 8.33, 20.95], [-1.92, 8.32, 22.94], [-2.01, 5.54, 22.94], [-4.02, 5.57, 24.8], [-3.79, 8.32, 24.82], [1.96, 2.78, 7.38], [-5.88, 5.55, 7.18], [-7.84, 5.55, 9.1], [-3.93, 8.33, 9.19], [1.96, 2.78, 11.16], [-5.89, 5.55, 11.12], [-3.93, 5.55, 13.1], [0.0, 2.78, 13.1], [1.96, 2.78, 15.06], [-5.89, 5.55, 15.06], [0.0, 0.0, 17.02], [-3.93, 8.33, 17.02], [1.96, 2.78, 18.99], [-5.89, 5.55, 18.99], [-0.0, 0.0, 20.92], [-0.01, 2.78, 20.95], [-5.87, 8.32, 22.99], [-5.89, 5.54, 22.87], [-0.02, 0.07, 24.74], [-0.03, 2.83, 24.82], [-1.97, 2.78, 7.38], [1.97, 5.55, 7.18], [0.01, 5.55, 9.1], [-0.0, 2.78, 9.19], [-1.97, 2.78, 11.16], [1.96, 5.55, 11.12], [3.93, 5.55, 13.1], [0.0, 8.33, 13.1], [-1.96, 2.78, 15.06], [1.96, 5.55, 15.06], [0.0, 5.55, 17.02], [0.0, 2.78, 17.02], [-1.96, 2.78, 18.99], [1.96, 5.55, 18.99], [-0.01, 5.53, 20.93], [0.01, 8.32, 20.98], [-1.99, 2.78, 23.0], [1.95, 5.56, 22.9], [0.0, 5.49, 24.72], [-0.06, 8.25, 25.09], [-1.31, 5.71, 48.83], [-3.19, 3.04, 48.82], [-0.42, 3.08, 46.88], [-4.07, 5.66, 46.87], [-0.28, 7.14, 47.22], [-2.27, 8.55, 47.12], [1.71, 5.72, 47.14], [-3.24, 2.93, 45.36], [-1.24, 5.79, 45.38], [-7.15, 5.76, 45.27], [-5.19, 8.52, 45.27], [-2.2, 8.5, 43.54], [1.63, 5.78, 43.54], [-6.17, 7.14, 43.51], [-0.3, 3.0, 43.51], [-4.19, 5.73, 43.52], [-5.18, 8.52, 41.78], [-7.15, 5.75, 41.78], [-1.27, 5.75, 41.69], [-3.23, 2.98, 41.69], [-0.26, 2.97, 39.95], [-4.22, 5.77, 39.95], [-0.28, 7.14, 39.95], [-2.25, 8.55, 39.94], [1.69, 5.74, 39.95], [-3.22, 2.97, 38.2], [-1.26, 5.75, 38.2], [-7.15, 5.75, 38.11], [-5.19, 8.53, 38.11], [-2.23, 8.52, 36.37], [1.66, 5.77, 36.37], [-6.17, 7.14, 36.37], [-0.29, 3.0, 36.36], [-4.2, 5.74, 36.37], [-5.18, 8.52, 34.63], [-7.15, 5.75, 34.63], [-1.27, 5.75, 34.53], [-3.23, 2.98, 34.53], [-0.35, 3.02, 33.07], [-4.27, 5.74, 32.58], [-0.27, 7.12, 32.77], [-2.29, 8.45, 32.72], [1.79, 5.79, 32.94], [-3.18, 2.93, 31.03], [-1.06, 5.54, 31.1], [-6.72, 5.09, 30.05], [-5.8, 8.22, 31.08], [-2.14, 8.5, 27.53], [1.88, 5.59, 29.88], [-6.01, 7.11, 28.88], [-0.44, 2.31, 28.62], [-3.7, 6.34, 29.11], [-5.28, 9.14, 27.74], [-6.04, 5.85, 26.72]], "largest_force_eV_per_A": 0.072}, "notes_on_the_results": {"warnings": ["K₂SnCl₆'s bare levels, and so the dipole, are those of its partly filled plane, and may be far from a real surface's. So may the line-up, where the crystals hardly bond.", "The joined cell has rearranged, moving an atom of K in K₂SnCl₆ by 1.7 Å, and another search could end elsewhere.", "The crystals have begun to react or mix, and the values include that. These atoms have lost at least half of their shortest bonds to their own crystal, and are bonded to the other: 1 K of K₂SnCl₆ (from Cl to Cl)."]}, "run_times": ["structure search with the learned potential PET-MAD and D3 (114 atoms): 348 s on 16 vCPUs (AMD EPYC).", "r²SCAN+rVV10 potentials and edges of a bulk crystal in our DFT code, 2 runs (2 to 9 atoms): 4 to 5 s each on 16 vCPUs (AMD EPYC).", "HSE06 band edges of a bulk crystal in our DFT code, 2 runs (2 to 9 atoms): 5 to 8 s each on 16 vCPUs (AMD EPYC, Intel Xeon).", "r²SCAN+rVV10 relaxation of a slab in our DFT code, 3 runs (54 to 114 atoms): 37 to 197 s each on 16 vCPUs (AMD EPYC).", "r²SCAN+rVV10 single point of a slab in our DFT code, 3 runs (54 to 114 atoms): 24 to 71 s each on 16 vCPUs (AMD EPYC)."]}